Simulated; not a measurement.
{"formula": "Sr9As4S15", "space_group": "R3m", "property": "surface energy and band edges", "of": {"face": "(2 1 -3 1)", "terminations": ["S, with Sr at 0.51 Å beneath it as cut", "S, with As at 0.08 Å beneath it as cut"]}, "method": {"name": "r²SCAN+rVV10 on a slab", "program": "dft"}, "notes": ["The cut parts a slightly buckled plane of atoms, and a face that ends in the whole plane can have very different values.", "The cut breaks 13.0 Sr–S (2.94 to 3.18 Å) and 0.7 As–S (2.27 Å) bonds per nm², for the two new faces together.", "The slab's two sides differ, so its energy and stress are their means, and any pair of numbers is in the order of the terminations.", "The slab is bare and stoichiometric. A learned potential (PET-OMat) chose its cut.", "The remaining notes are on the crystal's structure and ground state.", "The gap in r²SCAN+rVV10 is typically 20 to 30% too narrow, by our tests."], "caution": "Some of these results are doubtful; see the notes after them.", "values": {"mean_surface_energy_J_per_m2": null, "ionisation_energy_eV": null, "electron_affinity_eV": null}, "structure": {"cell": {"a": 18.093, "c": 7.6}, "sites": [["Sr", "9b", 0.0844, 0.9156, 0], ["Sr", "18c", 0.1065, 0.4221, 0.1534], ["As", "3a", 0, 0, 0.5822], ["As", "9b", 0.1923, 0.8077, 0.7145], ["S", "9b", 0.146, 0.854, 0.3019], ["S", "9b", 0.2522, 0.7478, 0.891], ["S", "9b", 0.2694, 0.7306, 0.3888], ["S", "18c", 0.0264, 0.4197, 0.5011]], "relaxed_in": "r²SCAN+rVV10", "starting_structure": "a guess, made by putting other elements into another crystal's structure, and relaxing or resizing it with learned potentials", "slab": {"atoms": 140, "thickness_A": 23.4, "surface_cell": {"a": 10.75, "b": 14.55, "gamma": 79.4}}}, "ground_state": {"method": "r²SCAN+rVV10", "program": "dft", "energy_above_hull_meV_per_atom": 0, "magnetic_order": "none"}, "notes_on_the_results": {"notes": ["As cut, the slab has an electric field inside, from a polar cut or from charge that passes between its sides, and it wasn't relaxed. Another termination of this face needn't have one. Such a field tilts a slab's levels, and makes its energy depend on its thickness. So its figures are unreliable, and none is given as a value."], "on_the_method": {"known_error": "None applies, since it gives no value."}}, "run_times": {"this_property": ["The learned potential PET-OMat, first guess at the structure, which DFT may not use (28 atoms): 13 s on 4 vCPUs (AMD EPYC).", "The learned potential PET-OMat, screening and relaxations of candidate slabs, 6 runs: from 90 s (at most 128 atoms, 1 face) to 6.3 min (at most 128 atoms, 12 faces) on 16 vCPUs (AMD EPYC), summing to 16 min.", "r²SCAN+rVV10 single point, 21 runs: from 26 s (28 atoms, 48 k-points) to 10 min (140 atoms, 24 k-points, cell with vacuum) on 16 vCPUs (AMD EPYC), summing to 54 min.", "r²SCAN+rVV10 single point, 5 runs (28 atoms): from 25 s (20 k-points) to 71 s (30 k-points) on 4 vCPUs, summing to 3.3 min.", "r²SCAN+rVV10 relaxation in a fixed cell, 2 runs (cell with vacuum): 67 s (56 atoms, 6 k-points, 10 steps) and 3.4 min (84 atoms, 9 k-points, 11 steps) on 16 vCPUs (AMD EPYC).", "r²SCAN+rVV10 single point with band energies (84 atoms, 12 k-points, bands at 17 k-points, cell with vacuum): 3.1 min on 16 vCPUs (AMD EPYC).", "r²SCAN+rVV10 single point with band energies (28 atoms, 3×3×3 k-mesh, bands at 1 k-point): 22 s on 4 vCPUs (AMD EPYC).", "HSE06 single point with band energies (28 atoms, 3×3×3 k-mesh, bands at 2 k-points): 51 s on 32 vCPUs (AMD EPYC).", "Together these used 22 vCPU-hours.", "These runs were for 8 cuts of its faces together."]}}